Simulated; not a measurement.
{"formula": "YNb3S6", "space_group": "P6_3/mcm", "property": "elastic stiffness", "method": {"name": "r²SCAN, from the stresses under strains of about 1% with the atoms relaxed, at 0 K", "program": "dft", "known_error": "In our tests of r²SCAN on semiconductors and insulators without moments, the bulk modulus was typically 6% from the measured one (167 crystals), and the shear modulus 4%, mostly too high (57)."}, "notes": ["The constants are the independent ones, in Voigt's notation, with x along a and y in the plane of a and b.", "The first three moduli are a polycrystal's, as Hill's means of Reuss's and Voigt's bounds, and they give the sound speeds and the Debye temperature. The hydrostatic bulk modulus is a single crystal's, in the limit of zero pressure. The minimum conductivity is Cahill's estimate of what vibrations alone would carry in the same solid fully disordered, at high temperature, and isn't the crystal's.", "An elastically stable crystal can still have unstable vibrations."], "values": {"bulk_modulus_GPa": 92.0, "shear_modulus_GPa": 58.4, "young_modulus_GPa": 145, "poisson_ratio": 0.24, "elastically_stable": true, "elastic_constants_GPa": {"C11": 190, "C12": 56.7, "C13": 46.3, "C33": 155, "C44": 49.9}, "density_g_per_cm3": 4.6, "hydrostatic_bulk_modulus_GPa": 91.4, "bulk_modulus_bounds_GPa": [91.4, 92.6], "shear_modulus_bounds_GPa": [57.8, 58.9], "universal_anisotropy_index": 0.11, "bulk_over_shear_modulus": 1.58, "young_moduli_along_x_y_z_GPa": [165, 165, 138], "linear_compressibilities_along_x_y_z_per_TPa": [3.21, 3.21, 4.53], "longitudinal_sound_speed_km_per_s": 6.08, "transverse_sound_speed_km_per_s": 3.56, "mean_sound_speed_km_per_s": 3.95, "debye_temperature_K": 432, "minimum_lattice_thermal_conductivity_W_per_m_K": 0.99}, "structure": {"cell": {"a": 5.821, "c": 13.78}, "sites": [["Y", "2b", 0, 0, 0], ["Nb", "2a", 0, 0, 0.25], ["Nb", "4c", "1/3", "2/3", 0.25], ["S", "12k", 0.3374, 0, 0.136]], "relaxed_in": "r²SCAN", "starting_structure": "a guess, made by putting other elements into another crystal's structure, and relaxing or resizing it with learned potentials"}, "ground_state": {"method": "r²SCAN", "program": "dft", "energy_above_hull_meV_per_atom": 0, "magnetic_order": "none"}, "notes_on_the_results": {"notes": ["The remaining notes are on the crystal's structure and ground state.", "At its size, the gap in r²SCAN is typically 20 to 40% too narrow, by our tests, and can be under half the real one."]}, "run_times": {"this_property": ["r²SCAN relaxation in a fixed cell for the elastic constants, 5 runs (20 atoms, 147 k-points): from 9 s (1 step) to 33 s (4 steps) on 16 vCPUs (AMD EPYC), summing to 1.7 min."]}}